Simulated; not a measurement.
{"reaction": "RuOF4 + HI → Ru(OH)F4I", "what": "Addition in the gas: the H–I bond of HI adds across Ru=O, with I going to Ru.", "about": "One reaction of two uncharged molecules in the gas. The first is a precursor for atomic layer or chemical vapour deposition, a fragment of one or the product of its earlier exchanges, and the other a co-reactant, etchant, by-product or radical that it may meet. Such reactions run where doses overlap, and are only analogues of those on a surface. The reaction was listed by rule, so the same pair may react faster in another way, and its molecules may never have been made. Each is taken as a monomer, though some, such as BH3 and many of Al's, dimerise. Formulas show which atoms are joined, and no multiple bonds.", "method": {"program": "PySCF 2.15.1, in Gaussian basis sets with density fitting. Elements beyond Kr have scalar-relativistic core potentials, and lighter ones no relativity.", "search": "The learned potential OrbMol-v2 searched each molecule's shapes, conformers and spins. It sought the path from random guesses with the bonds half made, and by drawing the free molecules together, and followed each saddle down on both sides. Isomers of one complex are taken to interconvert freely.", "structures": "The lowest few forms of each molecule and the lowest path's saddles were relaxed in ωB97X-D3(BJ), in def2-TZVP with def2-SVP on C and H. So were that path's intermediates, and the reactants' complex and the deepest one where the potential binds them by over 34 kJ/mol, in one whole spin. That functional also gave the harmonic vibrations (by finite differences), the dipoles, the Mayer bond orders and the Hirshfeld charges, whose free atoms are spherical, spin-restricted Hartree–Fock ones.", "energies": "Single points on those structures in def2-TZVPD, with no counterpoise correction. ωB97M-V is the main method, and each molecule has the spin that is lowest in it. Open shells are unrestricted, and so is a singlet saddle, pair's complex or molecule with a partly filled d shell, where ωB97X-D3(BJ) finds that lower. Those states were tested for stability only in that functional, from which the others start. The d⁰ molecules of Cr, Ru and Os were tested too, unless a doubt says otherwise, but are taken as open shells only where all four functionals prefer that by 8 kJ/mol or more, since exact exchange favours it. Other singlet molecules are restricted and untested. r²SCAN has no exact exchange, and usually puts barriers too low. Spin–orbit coupling is left out, but for the levels of free O, OH and halogen atoms, which are from separate first-order PBE0 runs in our DFT code.", "thermal_terms": "Ideal gases at 1 bar, of rigid rotors with unscaled harmonic vibrations, each in one conformer. The entropy of modes under about 100 cm⁻¹ is damped by Grimme's formula. All the methods share these terms.", "rates": "Transition-state theory from the free reactants over each saddle, with Eckart's tunnelling. That is in series with their meeting, as hard spheres 5 Å across, and with the products' parting, by detailed balance with such a meeting (or for a single product, with its falling apart at kT/h). They're forward rates, in the limit of high pressure, with any complex in a steady state. An error of 10 kJ/mol changes one eightfold at 300 °C. The shared entropies' error can be tenfold too, and isn't in the spread."}, "known_errors": ["Against measurements on small molecules, ωB97M-V missed three of our five marks. Its reaction enthalpies are off by 7 kJ/mol on average (8%) in 27 cases with no transition metal, which passed, and by 20 (24%) in 14 with one, which missed. Its 16 rates of abstraction are off threefold on average, which passed. Its 12 other rates are off twentyfold, and their changes between like cases by 106%, which missed. The worst are its only two of transition metals: Ti(NMe2)4 with NH3 is ten million times too slow, for no known reason, and Fe(CO)4 with H2, which changes spin, 20,000 times too fast. Its 20 activation energies are off by 7 kJ/mol (42%), which missed. In that order CCSD(T), which lacks that Ti case, is off by 6%, 16%, elevenfold, eightfold and 21%. Four more cases have no calculated rate. Nearly all the rates are of silanes and germanes, and none is of Mo, W, Ru, Rh or Ir, nor of an exchange between centres, a silylation, an addition to an oxo or a transfer of O.", "In 47 random cases with a rate, most of them small, a separate search from other random starts gave one over ten times higher in 1 (2%), by 300,000 times, and over ten times lower in 2.", "DFT refines only the potential's lowest saddle for a stage, unless that fails. "], "molecules": {"RuOF4": {"spin": "singlet", "other_spins_over_it_kJ_mol": {"triplet": {"ωB97M-V": 39.7, "PW6B95-D3(BJ)": 29.9, "PBE0-D3(BJ)": 22.1, "r²SCAN-D4": 12.0}}, "charges_e": ["Ru +1.00"], "dipole_D": 2.36, "symmetry_number": 4}, "HI": {"spin": "singlet", "reacting_bonds": ["H–I 1.61 Å, order 0.99"], "dipole_D": 0.51, "symmetry_number": 1}, "Ru(OH)F4I": {"search": "This form is from a further search, which made its ligands change places. It's 15 kJ/mol under the first search's in ωB97M-V, from which the path was sought.", "spin": "triplet", "reacting_bonds": ["Ru–I 2.83 Å, order 0.52", "H–O 0.97 Å, order 0.92"], "charges_e": ["Ru +0.83"], "dipole_D": 3.21, "symmetry_number": 1}}, "the_parted_bond_in_the_product": "H–I 5.06 Å, order 0.00", "reaction_enthalpy_at_298_K_kJ_mol": {"ωB97M-V": -68.1, "PW6B95-D3(BJ)": -60.7, "PBE0-D3(BJ)": -67.5, "r²SCAN-D4": -62.0, "range": "7.4 kJ/mol, 11% of their mean size", "signs": "agree"}, "of_which_zero_point_kJ_mol": 11.5, "reaction_entropy_at_298_K_J_mol_K": -111.5, "ωB97M-V_reaction_free_energy_at_1_bar_kJ_mol": {"100 °C": -26.1, "200 °C": -14.6, "300 °C": -3.2, "400 °C": 8.1}, "paths": [{"whole_spin": "singlet", "tries": 192, "path": "The lowest found. A lower one may exist.", "stages": [{"saddle_between": "the reactants' complex and the product, by descents in DFT", "imaginary_mode_cm-1": "1509i", "enthalpy_over_the_free_reactants_at_298_K_kJ_mol": {"ωB97M-V": 144.6, "PW6B95-D3(BJ)": 115.0, "PBE0-D3(BJ)": 104.2, "r²SCAN-D4": 76.9, "range": "67.7 kJ/mol, 61% of their mean size", "signs": "agree"}, "of_which_zero_point_kJ_mol": -3.3, "entropy_at_298_K_J_mol_K": -136.9, "parting": ["H–I 1.86 Å, order 0.55"], "forming": ["Ru–I 2.77 Å, order 0.86", "H–O 1.24 Å, order 0.38"], "charge_on_the_first_reactants_atoms_e": -0.2, "spin_on_them": 0.0, "structure_Å": "Ru 0.00 0.00 0.00; F -1.49 0.45 -0.96; F -0.60 1.18 1.29; F -0.87 -1.32 0.90; F 0.36 -1.24 -1.33; O 1.63 0.16 0.45; I 1.06 2.07 -1.51; H 2.04 1.09 -0.26"}]}, {"whole_spin": "triplet", "tries": 240, "path": "None was found, which doesn't show that the reaction is slow."}], "rates": {"whole_spin": "singlet", "caution": "Some of these results are doubtful; see the notes after them.", "°C": [100, 200, 300, 400], "log10_rate_constant_cm3_per_molecule_and_s": {"ωB97M-V": [-32.9, -28.9, -26.1, -24.1], "PW6B95-D3(BJ)": [-28.8, -25.6, -23.4, -21.8], "PBE0-D3(BJ)": [-27.3, -24.4, -22.4, -21.0], "r²SCAN-D4": [-23.5, -21.4, -19.9, -18.8], "range": [9.4, 7.5, 6.2, 5.3]}, "ωB97M-V_log10_chance_per_collision": [-23.3, -19.3, -16.6, -14.6], "ωB97M-V_limited_at_300_°C_by": "a saddle", "ωB97M-V_tunnelling_factor_at_the_highest_saddle": [7.5, 2.9, 2.0, 1.6], "notes_on_the_results": {"caution": ["The triplet path has no rate, and may lie lower, so the real rate may be far higher than the one given."]}}, "doubts": ["A single product has to lose its energy in collisions, so at a reactor's low pressure the rate can be far lower, or the product may fall apart in another way.", "Some of these results are doubtful; see the notes after them."], "notes_on_the_results": {"doubts": ["Ru(OH)F4I mixes spins (⟨S²⟩ is 3.02 in ωB97M-V, for 2), so one determinant describes it poorly, and nothing was projected out.", "The singlet saddle mixes spins (⟨S²⟩ is 0.53 in ωB97M-V, for 0), so one determinant describes it poorly, and nothing was projected out.", "The rate is the singlet path's, which the products in their lowest spins can reach only by a change of spin. That crossing wasn't calculated, and can make it far slower, unless they can first form in that spin at little cost.", "The triplet path has no rate, and may lie lower, so the real rate may be far higher than the one given."]}, "run_times": ["search over shapes, conformers and spins, with the learned potential OrbMol-v2, 3 runs (2 to 8 atoms): 7 to 36 s each on 4 vCPUs (AMD EPYC, Intel Xeon).", "ωB97X-D3(BJ) relaxations and vibrations, and single points in four functionals, in PySCF, 3 runs (6 to 8 atoms): 3,253 to 9,613 s each on 16 vCPUs (AMD EPYC).", "ωB97X-D3(BJ) relaxations and vibrations, and single points in four functionals, in PySCF (2 atoms): 11 s on 4 vCPUs (AMD EPYC).", "search for a reaction's path, with the learned potential OrbMol-v2, 4 runs (8 atoms): 180 to 309 s each on 16 vCPUs (AMD EPYC).", "ωB97X-D3(BJ) saddle search and vibrations, and single points in four functionals, in PySCF (8 atoms): 3,477 s on 8 vCPUs (AMD EPYC).", "search for forms with the ligands in other places, with the learned potential OrbMol-v2 (8 atoms): 32 s on 4 vCPUs (Intel Xeon)."]}